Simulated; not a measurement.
{"material": "I-42m Ag₂ZnSnS₄(001) on F-43m SiGe(110)", "family": "junctions of semiconductors and insulators", "design": {"substrate": "SiGe", "film": "Ag2ZnSnS4", "fit": 1}, "method": "One abrupt interface between two stoichiometric slabs in vacuum, at 0 K, with the film strained to the substrate. Indices are on the axes of each space group's standard setting. Each crystal was relaxed beforehand in r²SCAN+rVV10 in VASP. The learned potential PET-MAD ranked its faces and endings, and with D3 chose the arrangement, and but for magnetic metals and some other magnets set the film's thinning and inner displacements and each slab's far face, which DFT holds as they are. r²SCAN+rVV10 in our DFT code (PAW, 480 eV, dipole correction) relaxed up to 6 Å on each side of the interface, and the same atoms of each slab alone, for up to three pairs of endings. The values are those of the pair with the highest work of separation less the cost of its two cuts, which is the potential's less what the bare slabs gain in DFT. Band edges are those of the unstrained bulk crystals in HSE06, plus any spin–orbit shift from r²SCAN in VASP, lined up by the atoms' potentials in each slab's middle, and followed to the interface along any field there.", "check_against_measurements": {"summary": "The valence offsets were compared with published measurements on 103 pairs, whatever face was measured, and the conduction offsets on 40, many of them derived from measured gaps. They were 0.91 and 0.93 eV off (root mean square). Half of the valence offsets were within 0.38 eV, but 19 missed by over 1 eV, and the worst by 3.9 eV. Sorted afterwards, those with a face that is said to be made neutral by a partly filled plane, or with a warning of a field, did no better than predicting no change, and those with a gap of over 6 eV were about 1.2 eV off. The work and the dipole are unchecked. About a fifth of the library was added after this comparison: most of its magnets, ordered alloys and semimetals, every crystal of over 24 atoms, and those with Pr, Nd or a noble gas.", "properties": {"valence offset": {"bar": "missed, with a mean error in a change of 0.92 eV, against a bar of 0.35 and 1.76 for predicting no change", "least_change_taken_as_resolved": "0.95 eV"}, "conduction offset": {"bar": "missed, with a mean error in a change of 0.70 eV, against a bar of 0.35 and 1.42 for predicting no change", "least_change_taken_as_resolved": "0.95 eV"}}}, "warnings": ["Nothing tests how far the two crystals would react in time, or whether this interface could be grown. Other faces, endings or oxygen contents can give very different values."], "caution": "Some of these results are doubtful; see the notes after them.", "substrate": {"formula": "SiGe", "space_group": "F-43m", "lattice_lengths_A": [5.53, 5.53, 5.53], "face": "(110)", "cells_in_the_ending": 1, "outer_planes_before_relaxing": "SiGe, SiGe at 2.0 Å", "on_the_relaxed_bare_face": "each element's outermost atom lies at a depth of 0.0 Å for Ge and 0.8 Å for Si", "hse06_gap_eV": 1.01, "r2scan_rvv10_gap_without_spin_orbit_coupling_eV": 0.72, "spin_orbit_coupling_included": true, "bare_ionisation_energy_eV": 5.16, "bare_electron_affinity_eV": 4.15}, "film": {"formula": "Ag2ZnSnS4", "space_group": "I-42m", "lattice_lengths_A": [5.451, 5.451, 12.152], "face": "(001)", "cells_in_the_ending": 1, "outer_planes_before_relaxing": "Ag, S₂ at 1.6 Å (the cut goes through a plane of Ag₂, and leaves it partly filled, with Ag)", "on_the_relaxed_bare_face": "each element's outermost atom lies at a depth of 0.0 Å for Ag, 0.4 Å for S, 1.9 Å for Zn and 1.9 Å for Sn", "note": "The lattice lengths are the unstrained crystal's, and the bare levels the strained film's.", "hse06_gap_eV": 1.32, "r2scan_rvv10_gap_without_spin_orbit_coupling_eV": 0.64, "spin_orbit_coupling_included": true, "bare_ionisation_energy_eV": 5.62, "bare_electron_affinity_eV": 4.29}, "fit": "3 cells of Ag₂ZnSnS₄(001) on 4 of SiGe(110), with [1-10] along [1-10], in 86.5 Å² and 200 atoms; the film is strained by +1.5% and −4.3% in the plane and +1.6% along its normal", "values": {"valence_offset_eV": -0.29, "conduction_offset_eV": 0.03, "work_of_separation_J_per_m2": 0.57, "shortest_distance_across_A": 2.49, "interface_dipole_eV": 0.17, "alignment": "between types I and II, as the two conduction edges are nearly level"}, "standard_errors": {}, "definitions": {"valence_offset_eV": "The film's valence edge less the substrate's.", "conduction_offset_eV": "The film's conduction edge less the substrate's.", "work_of_separation_J_per_m2": "The energy to part the interface into two relaxed slabs, with the film still strained.", "shortest_distance_across_A": "The shortest distance between an atom of the substrate and one of the film.", "interface_dipole_eV": "How far joining raises the film's levels against the substrate's, from where a common vacuum level puts them."}, "search": ["the learned potential PET-MAD, with D3's dispersion, relaxed 32 placings, and has a work of separation of 0.68 J/m² for this one", "SiGe ends, before relaxing and in one cell of its face, in SiGe, SiGe at 2.0 Å", "Ag₂ZnSnS₄ ends, before relaxing and in one cell of its face, in Ag, S₂ at 1.6 Å (the cut goes through a plane of Ag₂, and leaves it partly filled, with Ag)", "the far face of SiGe, away from the interface, is capped with hydrogen, which the count of atoms includes"], "other_endings": [], "bonding": "shortest distance across 2.49 Å (Ag–Si, the film's atom first); contacts within 1.17 times their covalent radii and 0.7 Å of both atoms' shortest: Ag–Si 3.5 per nm² at 2.49–2.53 Å, Ag–Ge 3.5 per nm² at 2.58–2.70 Å", "structure": {"cell_A": [[-7.821, 0.0, 0.0], [-3.911, -11.061, 0.0], [0.0, 0.0, 61.44]], "symbols": "Ge Si Ge Si Ge Si Ge Si Ge Si Ge Si Ge Si Ge Si Ge Si Ge Si Ge Si Ge Si H H Ge Si Ge Si Ge Si Ge Si Ge Si Ge Si Ge Si Ge Si Ge Si Ge Si Ge Si Ge Si H H Ge Si Ge Si Ge Si Ge Si Ge Si Ge Si Ge Si Ge Si Ge Si Ge Si Ge Si Ge Si H H Ge Si Ge Si Ge Si Ge Si Ge Si Ge Si Ge Si Ge Si Ge Si Ge Si Ge Si Ge Si H H Ag S S Zn Sn S S Ag Ag S S Zn Sn S S Ag Ag S S Zn Sn S S Ag Ag S S Zn Sn S S Ag Ag S S Zn Sn S S Ag Ag S S Zn Sn S S Ag Ag S S Zn Sn S S Ag Ag S S Zn Sn S S Ag Ag S S Zn Sn S S Ag Ag S S Zn Sn S S Ag Ag S S Zn Sn S S Ag Ag S S Zn Sn S S Ag", "substrate_atoms": 104, "positions_from_the_learned_potential_A": [[-5.86, -2.78, 8.07], [-3.9, -4.13, 8.05], [-7.81, -5.53, 9.99], [-5.86, -1.38, 9.98], [-5.86, -2.76, 11.94], [-7.82, -4.15, 11.94], [-7.82, -5.53, 13.89], [-5.87, -1.38, 13.89], [-5.87, -2.77, 15.85], [-7.82, -4.15, 15.85], [-7.82, -0.0, 17.8], [-5.87, -1.38, 17.8], [-5.87, -2.77, 19.76], [-7.82, -4.15, 19.76], [-7.82, -5.53, 21.71], [-5.87, -1.38, 21.71], [-5.87, -2.77, 23.67], [-7.82, -4.15, 23.67], [-7.82, -5.53, 25.61], [-5.88, -1.4, 25.66], [-5.89, -2.86, 27.61], [-7.9, -4.17, 27.58], [-8.02, -5.25, 29.71], [-5.79, -1.16, 29.26], [-5.86, -1.89, 6.81], [-3.9, -5.01, 6.84], [-1.95, -2.78, 8.07], [-7.81, -4.13, 8.05], [-3.9, -5.53, 9.99], [-1.95, -1.38, 9.98], [-1.95, -2.76, 11.94], [-3.91, -4.15, 11.94], [-3.91, -5.53, 13.89], [-1.96, -1.38, 13.89], [-1.96, -2.77, 15.85], [-3.91, -4.15, 15.85], [-3.91, -0.0, 17.8], [-1.96, -1.38, 17.8], [-1.96, -2.77, 19.76], [-3.91, -4.15, 19.76], [-3.91, -5.53, 21.71], [-1.96, -1.38, 21.71], [-1.96, -2.77, 23.67], [-3.91, -4.15, 23.67], [-3.91, -5.53, 25.65], [-1.96, -1.35, 25.6], [-1.96, -2.71, 27.55], [-3.87, -4.17, 27.65], [-3.77, -5.87, 29.33], [-1.94, -1.45, 29.6], [-1.95, -1.89, 6.81], [-7.81, -5.01, 6.84], [-5.86, -8.31, 8.07], [-3.9, -9.66, 8.05], [-7.81, -11.06, 9.99], [-5.86, -6.91, 9.98], [-5.86, -8.29, 11.94], [-7.82, -9.68, 11.94], [-3.91, 0.0, 13.89], [-5.87, -6.91, 13.89], [-5.87, -8.3, 15.85], [-7.82, -9.68, 15.85], [-7.82, -5.53, 17.8], [-5.87, -6.91, 17.8], [-5.87, -8.3, 19.76], [-7.82, -9.68, 19.76], [-3.91, 0.0, 21.71], [-5.87, -6.91, 21.71], [-5.87, -8.3, 23.67], [-7.82, -9.68, 23.67], [-3.92, -0.01, 25.61], [-5.87, -6.93, 25.66], [-5.94, -8.29, 27.66], [-7.84, -9.78, 27.61], [-7.77, -10.96, 29.73], [-6.02, -6.58, 29.35], [-5.86, -7.42, 6.81], [-3.9, -10.54, 6.84], [-9.77, -8.31, 8.07], [-7.81, -9.66, 8.05], [-11.72, -11.06, 9.99], [-9.77, -6.91, 9.98], [-9.77, -8.29, 11.94], [-3.91, -9.68, 11.94], [0.0, 0.0, 13.89], [-9.78, -6.91, 13.89], [-9.78, -8.3, 15.85], [-3.91, -9.68, 15.85], [-3.91, -5.53, 17.8], [-9.78, -6.91, 17.8], [-9.78, -8.3, 19.76], [-3.91, -9.68, 19.76], [0.0, 0.0, 21.71], [-9.78, -6.91, 21.71], [-9.78, -8.3, 23.67], [-3.91, -9.68, 23.67], [-3.91, -11.02, 25.67], [-9.77, -6.92, 25.63], [-9.71, -8.29, 27.58], [-3.91, -9.59, 27.64], [-7.84, -0.09, 29.43], [-9.58, -7.15, 29.69], [-9.77, -7.42, 6.81], [-7.81, -10.54, 6.84], [-8.86, -6.14, 54.63], [-8.88, -3.92, 54.09], [-4.94, -4.66, 54.09], [-3.0, -4.3, 52.74], [-6.91, -4.3, 52.67], [-2.97, -6.06, 51.22], [-3.02, -2.53, 51.22], [-1.04, -2.47, 49.64], [-8.86, -6.15, 49.63], [-5.01, -4.32, 47.89], [-8.81, -4.3, 47.88], [-6.91, -4.31, 46.51], [-3.0, -4.31, 46.52], [-2.99, -2.42, 45.04], [-3.0, -6.21, 45.04], [-8.86, -6.16, 43.47], [-1.04, -2.47, 43.45], [-8.92, -4.32, 41.71], [-4.9, -4.3, 41.71], [-3.0, -4.31, 40.33], [-6.91, -4.31, 40.35], [-2.99, -6.11, 38.87], [-3.0, -2.52, 38.87], [-1.04, -2.47, 37.29], [-8.86, -6.15, 37.27], [-4.99, -4.32, 35.58], [-8.76, -4.29, 35.57], [-6.86, -4.28, 34.16], [-2.97, -4.27, 34.23], [-3.03, -2.47, 32.67], [-2.8, -6.18, 32.78], [-4.96, -6.2, 31.59], [-4.95, -9.82, 54.63], [-4.97, -7.61, 54.09], [-8.85, -8.35, 54.09], [-6.91, -7.98, 52.74], [-3.0, -7.99, 52.67], [-6.88, -9.75, 51.22], [-6.93, -6.22, 51.22], [-4.95, -6.16, 49.64], [-4.95, -9.84, 49.63], [-8.92, -8.0, 47.89], [-4.9, -7.99, 47.88], [-3.0, -8.0, 46.51], [-6.91, -8.0, 46.52], [-6.9, -6.11, 45.04], [-6.91, -9.9, 45.04], [-4.95, -9.85, 43.47], [-4.95, -6.15, 43.45], [-5.01, -8.0, 41.71], [-8.81, -7.99, 41.71], [-6.91, -8.0, 40.33], [-3.0, -8.0, 40.35], [-6.9, -9.79, 38.87], [-6.91, -6.21, 38.87], [-4.95, -6.16, 37.29], [-4.95, -9.84, 37.27], [-8.96, -8.02, 35.58], [-4.88, -7.99, 35.58], [-3.02, -8.06, 34.13], [-6.92, -8.05, 34.26], [-7.08, -6.14, 32.81], [-6.9, -9.84, 32.7], [-8.9, -9.06, 31.23], [-4.95, -2.45, 54.63], [-4.97, -0.23, 54.09], [-1.03, -0.97, 54.09], [-6.91, -0.61, 52.74], [-3.0, -0.61, 52.67], [-6.88, -2.38, 51.22], [-10.84, -9.91, 51.22], [-8.86, -9.85, 49.64], [-4.95, -2.47, 49.63], [-1.1, -0.63, 47.89], [-4.9, -0.62, 47.88], [-3.0, -0.63, 46.51], [-6.91, -0.63, 46.52], [-10.81, -9.79, 45.04], [-6.91, -2.52, 45.04], [-4.95, -2.47, 43.47], [-8.86, -9.84, 43.45], [-5.01, -0.63, 41.71], [-0.99, -0.62, 41.71], [-6.91, -0.63, 40.33], [-3.0, -0.63, 40.35], [-6.9, -2.42, 38.87], [-10.82, -9.9, 38.87], [-8.86, -9.85, 37.29], [-4.95, -2.47, 37.27], [-1.08, -0.63, 35.49], [-4.93, -0.62, 35.48], [-3.01, -0.63, 34.09], [-6.92, -0.64, 34.04], [-10.99, -9.78, 32.6], [-6.73, -2.56, 32.62], [-8.82, -3.14, 31.21]], "relaxed_positions_A": [[-5.86, -2.78, 8.07], [-3.9, -4.13, 8.05], [-7.81, -5.53, 9.99], [-5.86, -1.38, 9.98], [-5.86, -2.76, 11.94], [-7.82, -4.15, 11.94], [-7.82, -5.53, 13.89], [-5.87, -1.38, 13.89], [-5.87, -2.77, 15.85], [-7.82, -4.15, 15.85], [-7.82, 0.0, 17.8], [-5.87, -1.38, 17.8], [-5.87, -2.77, 19.76], [-7.82, -4.15, 19.76], [-7.82, -5.53, 21.71], [-5.87, -1.38, 21.71], [-5.87, -2.77, 23.67], [-7.82, -4.15, 23.67], [-7.83, -5.53, 25.61], [-5.87, -1.4, 25.66], [-5.88, -2.86, 27.61], [-7.9, -4.16, 27.55], [-8.08, -5.2, 29.68], [-5.75, -1.14, 29.27], [-5.86, -1.89, 6.81], [-3.9, -5.01, 6.84], [-1.95, -2.78, 8.07], [-7.81, -4.13, 8.05], [-3.9, -5.53, 9.99], [-1.95, -1.38, 9.98], [-1.95, -2.76, 11.94], [-3.91, -4.15, 11.94], [-3.91, -5.53, 13.89], [-1.96, -1.38, 13.89], [-1.96, -2.77, 15.85], [-3.91, -4.15, 15.85], [-3.91, 0.0, 17.8], [-1.96, -1.38, 17.8], [-1.96, -2.77, 19.76], [-3.91, -4.15, 19.76], [-3.91, -5.53, 21.71], [-1.96, -1.38, 21.71], [-1.96, -2.77, 23.67], [-3.91, -4.15, 23.67], [-3.91, -5.54, 25.66], [-1.96, -1.34, 25.58], [-1.95, -2.68, 27.53], [-3.86, -4.17, 27.68], [-3.75, -5.93, 29.31], [-1.97, -1.51, 29.64], [-1.95, -1.89, 6.81], [-7.81, -5.01, 6.84], [-5.86, -8.31, 8.07], [-3.9, -9.66, 8.05], [-7.81, -11.06, 9.99], [-5.86, -6.91, 9.98], [-5.86, -8.29, 11.94], [-7.82, -9.68, 11.94], [-3.91, 0.0, 13.89], [-5.87, -6.91, 13.89], [-5.87, -8.3, 15.85], [-7.82, -9.68, 15.85], [-7.82, -5.53, 17.8], [-5.87, -6.91, 17.8], [-5.87, -8.3, 19.76], [-7.82, -9.68, 19.76], [-3.91, 0.0, 21.71], [-5.87, -6.91, 21.71], [-5.87, -8.3, 23.67], [-7.82, -9.68, 23.67], [-3.92, -0.01, 25.61], [-5.88, -6.93, 25.67], [-5.96, -8.28, 27.71], [-7.85, -9.83, 27.63], [-7.74, -10.96, 29.8], [-6.06, -6.53, 29.37], [-5.86, -7.42, 6.81], [-3.9, -10.54, 6.84], [-9.77, -8.31, 8.07], [-7.81, -9.66, 8.05], [-11.72, -11.06, 9.99], [-9.77, -6.91, 9.98], [-9.77, -8.29, 11.94], [-3.91, -9.68, 11.94], [0.0, 0.0, 13.89], [-9.78, -6.91, 13.89], [-9.78, -8.3, 15.85], [-3.91, -9.68, 15.85], [-3.91, -5.53, 17.8], [-9.78, -6.91, 17.8], [-9.78, -8.3, 19.76], [-3.91, -9.68, 19.76], [0.0, 0.0, 21.71], [-9.78, -6.91, 21.71], [-9.78, -8.3, 23.67], [-3.91, -9.68, 23.67], [-3.91, -11.03, 25.67], [-9.77, -6.93, 25.62], [-9.7, -8.29, 27.59], [-3.92, -9.58, 27.65], [-7.86, -0.17, 29.39], [-9.53, -7.18, 29.7], [-9.77, -7.42, 6.81], [-7.81, -10.54, 6.84], [-8.85, -6.13, 54.61], [-8.87, -3.92, 54.07], [-4.92, -4.66, 54.07], [-2.98, -4.3, 52.72], [-6.9, -4.3, 52.65], [-2.95, -6.06, 51.2], [-3.01, -2.53, 51.2], [-1.02, -2.47, 49.62], [-8.85, -6.15, 49.6], [-5.0, -4.31, 47.87], [-8.8, -4.3, 47.86], [-6.89, -4.31, 46.49], [-2.99, -4.31, 46.5], [-2.98, -2.42, 45.02], [-2.99, -6.21, 45.02], [-8.84, -6.16, 43.44], [-1.03, -2.46, 43.43], [-8.91, -4.31, 41.69], [-4.89, -4.3, 41.69], [-2.98, -4.31, 40.31], [-6.9, -4.31, 40.33], [-2.98, -6.1, 38.85], [-2.99, -2.52, 38.85], [-1.02, -2.47, 37.27], [-8.85, -6.15, 37.25], [-4.98, -4.31, 35.54], [-8.74, -4.28, 35.54], [-6.84, -4.26, 34.11], [-2.95, -4.27, 34.22], [-3.07, -2.46, 32.65], [-2.79, -6.16, 32.74], [-4.95, -6.23, 31.58], [-4.94, -9.82, 54.61], [-4.96, -7.61, 54.07], [-8.83, -8.34, 54.07], [-6.89, -7.98, 52.72], [-2.99, -7.98, 52.65], [-6.86, -9.75, 51.2], [-6.92, -6.22, 51.2], [-4.93, -6.16, 49.62], [-4.94, -9.84, 49.6], [-8.91, -8.0, 47.87], [-4.89, -7.99, 47.86], [-2.98, -8.0, 46.49], [-6.9, -8.0, 46.5], [-6.89, -6.1, 45.02], [-6.9, -9.89, 45.02], [-4.93, -9.84, 43.44], [-4.94, -6.15, 43.43], [-5.0, -8.0, 41.69], [-8.8, -7.99, 41.69], [-6.89, -8.0, 40.31], [-2.99, -8.0, 40.33], [-6.89, -9.79, 38.85], [-6.9, -6.21, 38.85], [-4.93, -6.16, 37.27], [-4.94, -9.84, 37.25], [-8.98, -8.02, 35.55], [-4.86, -7.99, 35.54], [-3.02, -8.06, 34.07], [-6.92, -8.04, 34.27], [-7.08, -6.15, 32.78], [-6.82, -9.82, 32.69], [-8.82, -8.98, 31.28], [-4.94, -2.45, 54.61], [-4.96, -0.23, 54.07], [-1.01, -0.97, 54.07], [-6.89, -0.61, 52.72], [-2.99, -0.61, 52.65], [-6.86, -2.37, 51.2], [-10.83, -9.91, 51.2], [-8.84, -9.84, 49.62], [-4.94, -2.46, 49.6], [-1.08, -0.63, 47.87], [-4.89, -0.62, 47.86], [-2.98, -0.62, 46.49], [-6.9, -0.62, 46.5], [-10.8, -9.79, 45.02], [-6.9, -2.52, 45.02], [-4.93, -2.47, 43.44], [-8.85, -9.84, 43.43], [-5.0, -0.63, 41.69], [-0.97, -0.62, 41.69], [-6.89, -0.62, 40.31], [-2.99, -0.62, 40.33], [-6.89, -2.42, 38.85], [-10.81, -9.89, 38.85], [-8.84, -9.84, 37.27], [-4.94, -2.46, 37.25], [-1.06, -0.64, 35.45], [-4.92, -0.62, 35.45], [-2.99, -0.61, 34.07], [-6.9, -0.63, 34.02], [-10.96, -9.8, 32.53], [-6.73, -2.55, 32.56], [-8.88, -3.22, 31.26]], "largest_force_eV_per_A": 0.042}, "notes_on_the_results": {"known_limit": "Our DFT code often warns that a k-mesh, which is shifted off Γ, lacks the crystal's symmetry. For 107 bulk crystals with that warning, the HSE06 gaps were within 0.1 eV of VASP's. Its effect on the slabs is untested. ", "warnings": ["Alone, the slab of SiGe has states deep in its gap, as a face that isn't fully reconstructed does. Its bare levels, the dipole and the work may therefore be far from a real surface's, and so may the line-up where the crystals hardly bond.", "The slab of Ag₂ZnSnS₄ carries a field, by which its levels are put 0.25 eV higher at the interface than in its middle. The values are less sure for that.", "Ag₂ZnSnS₄'s bare levels, and so the dipole, are those of its partly filled plane, and may be far from a real surface's. So may the line-up, where the crystals hardly bond.", "The joined cell has next to no gap in r²SCAN, so the offsets depend on how the states there are filled."]}, "run_times": ["structure search with the learned potential PET-MAD and D3 (200 atoms): 460 s on 16 vCPUs (AMD EPYC).", "r²SCAN+rVV10 potentials and edges of a bulk crystal in our DFT code, 2 runs (2 to 8 atoms): 3 to 5 s each on 16 vCPUs (AMD EPYC).", "HSE06 band edges of a bulk crystal in our DFT code, 2 runs (2 to 8 atoms): 4 to 12 s each on 16 vCPUs (AMD EPYC).", "r²SCAN+rVV10 relaxation of a slab in our DFT code, 3 runs (96 to 200 atoms): 69 to 623 s each on 16 vCPUs (AMD EPYC, Intel Xeon).", "r²SCAN+rVV10 single point of a slab in our DFT code, 3 runs (96 to 200 atoms): 95 to 344 s each on 16 vCPUs (AMD EPYC, Intel Xeon)."]}